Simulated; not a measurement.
{"title": "Electromigration barriers: the Ca antisite with a vacancy in CaSi", "crystal": {"formula": "CaSi", "structure": "CrB type", "space group": "Cmcm (63)", "r²SCAN conventional cell's edges in Å, and its angles": [4.544, 10.696, 3.901, 90.0, 90.0, 90.0]}, "method": "Plane-wave PAW DFT in our DFT code, in a periodic cell of 96 sites, at the perfect crystal's lattice at 0 K, with no spin–orbit coupling or zero-point energy. The learned potential PET-MAD proposed the starting structures, and gives none of the values. Structures and vibrations are r²SCAN's, without spin, with 0.25 eV of Gaussian smearing and k-points about 0.22 Å⁻¹ apart. Energies are single points on an interpolated mesh that is three times as fine, extrapolated from 0.15 eV of smearing to none, each with a search for lower electronic and magnetic states at 0.40 Å⁻¹. PBEsol and RPBE take those structures, scaled to their own volumes of the crystal. The smooth cutoff's middle is 360 eV in r²SCAN and 360 eV in the others. Each energy is corrected to zero pressure, by r²SCAN's stress and bulk modulus. The vibrations of the saddle of hop 3, the saddle of hop 6, the saddle of hop 10, the saddle of hop 11, the saddle of hop 12 and the saddle of hop 14 were run separately, in 46 minutes on an H100, and aren't among its listed runs.", "lab_check": "This method missed its lab check. The main method differed from the measured values of 12 energies of vacancies' formation and migration by 12% on average; 5 elements' activation energies of self-diffusion by 3% on average; 5 elements' diffusion coefficients at high temperatures by a factor of 6.9 on average (all too low); 7 tracers' activation energies in compounds by 27% on average (5 too high); and 4 tracers' diffusion coefficients in compounds by a factor of 110 on average (all too low). Those are in Al, Co, Cu, Mo, MoSi2, Ni2Si, Ni3Al, NiAl, TiAl and W, and we found no firm value for Ru, Rh or Ir. Only the compounds' tracers were outside our limits. Compounds were taken as exactly stoichiometric, though a slight excess of one element can move their energies by more than these misses.", "our_tests": "In r²SCAN, in five or six crystals of high symmetry, cells of over twice the size moved 24 single defects' formation energies by 2% on average (0.13 eV at most), and 10 vacancies' barriers by 2% (0.08 eV). One of those cells' 9 searches for an interstitial missed its lowest form, by 0.2 eV. Denser k-points moved such energies by under 1% on average, and prefactors by up to threefold. A second search, on another potential, repeated 20 of 20 defects' barriers, and VASP's single points differed on 13 by under 1% on average (0.04 eV at most). A search can still miss a lower form or route. ", "about": "As this defect travels it carries 1 Ca atom with it and 2 Si atoms the other way. A migration barrier is the highest saddle of the lowest route found on which the defect advances without end, over the lowest form that has the same atoms, which needn't lie on that route. How much it carries depends on its number too, so the activation energy adds its formation energy, with atoms taken from or given to the bulk. That is an effective energy at 300 °C, with the chemical potentials that the bulk's single defects set at the exact composition. Rates are from classical harmonic transition-state theory, with the forms in equilibrium with each other, and are poor for barriers under about 0.15 eV. All methods use r²SCAN's vibrations of all the free atoms, in which any mode under 1.0 THz counts as that, but for a saddle's unstable one. Diffusion is that of a walk on the listed hops. A hop with no prefactor of its own takes that of r²SCAN's limiting one, and a form with no vibrations of its own takes the entropy of r²SCAN's lowest. The walk's count of parallel paths can be threefold off. The temperatures stand for a working chip, an accelerated test and the hottest step in making its wiring, at zero pressure. The current's force isn't calculated here. Lengths are in Å, volumes in Å³, charges in e and moments in μB. Bader charges are rough, and are left out where the program found their basins unstable.", "search": {"about": "The potential tried hops of near atoms of either element into an empty site, and of two in a chain where one alone fell back. The defect had to stay within about 5 Å across, with at most three further misplaced atoms or empty sites. It sought no saddle over 7 eV. r²SCAN screened the likely hops by single points, and refined the lowest routes by climbing-image elastic bands.", "on the potential": {"forms": 79, "elastic bands": 505}, "in r²SCAN": {"single points": 42, "relaxations": 13, "elastic bands": 19}}, "effective formation energy of its lowest form, eV": {"r²SCAN": 3.72, "PBEsol": 3.87, "RPBE": 3.38, "spread": "0.49 eV, or 14% of their mean size"}, "binding energy of form 1 against its parts far apart (Si vacancy and Ca on Si's site), in eV, positive if bound": {"r²SCAN": 1.12, "PBEsol": 1.18, "RPBE": 1.01}, "supercell": [[-9.0873, -10.6957, 0.0], [9.0873, -10.6957, 0.0], [-9.0873, 0.0, 11.703]], "perfect crystal, in r²SCAN": {"Si": {"mean Bader charge": -1.33, "mean Bader volume": 32.3}, "Ca": {"mean Bader charge": 1.33, "mean Bader volume": 15.1}}, "forms, with energies over each method's lowest": [{"form": 1, "energy, eV": {"r²SCAN": 0.0, "PBEsol": 0.0, "RPBE": 0.0}, "in r²SCAN": {"parts": [{"part": "Si vacancy", "neighbours": {"Ca": "1 at 1.22, 2 at 3.03, 1 at 3.18, 2 at 3.40, 2 at 3.48", "Si": "1 at 2.42"}, "neighbours in the perfect cell": {"Si": "2 at 2.44", "Ca": "4 at 3.09, 1 at 3.13, 2 at 3.17"}, "neighbours' mean Bader charges": {"Ca": 1.06, "Si": -1.97}}, {"part": "Ca on Si's site", "neighbours": {"Si": "2 at 2.97", "Ca": "4 at 3.22"}, "Bader charge": -0.21, "Bader volume": 40.0}], "the parts' distances from each other, from an antisite's lattice site": [2.44], "other atoms far off any site, with that distance": [["Ca", 1.22]], "structure": {"elements, in order": "Si46Ca49", "positions": [[-6.7649, -9.9648, 6.8019], [-6.8209, -11.4374, 4.8658], [-6.8405, -9.9636, 10.7317], [-6.8409, -11.4276, 8.7739], [-4.5295, -4.6077, 6.8316], [-4.5298, -6.0809, 4.8745], [-4.5596, -4.6896, 10.7564], [-4.5426, -6.1028, 8.7749], [-4.5592, -15.2551, 6.7993], [-4.55, -16.7678, 4.8861], [-4.5426, -15.2887, 10.7302], [-4.5596, -16.7019, 8.7487], [-2.2721, -10.0, 2.9142], [-2.2725, -11.4585, 0.9234], [-2.2718, -9.962, 6.8349], [-2.2719, -11.4143, 4.8946], [-2.2713, -9.9677, 10.7281], [-2.2714, -11.424, 8.7772], [-0.0133, -4.615, 2.9279], [-0.0139, -6.0881, 0.9703], [-9.1012, -15.3031, 6.8321], [-0.0134, -6.0806, 4.8748], [-9.0712, -15.3851, 10.7562], [-9.0882, -16.7982, 8.7749], [-6.8106, -9.9537, 2.9365], [-6.8668, -11.4265, 1.0006], [0.0065, -15.3196, 2.9161], [0.0158, -16.8318, 1.0026], [-9.0715, -4.5598, 6.7992], [0.0065, -16.7679, 4.8859], [-9.0882, -4.593, 10.7301], [-9.0712, -6.0066, 8.7488], [2.2672, -9.9536, 2.9362], [2.3228, -11.4263, 1.0006], [2.2212, -9.9647, 6.8016], [2.2767, -11.4376, 4.8654], [-15.877, -9.964, 10.7314], [-6.7892, -0.732, 8.7732], [-4.5499, -15.3196, 2.9163], [-4.5591, -16.8318, 1.0027], [-4.53, -4.615, 2.9279], [-4.5295, -6.0881, 0.9703], [-2.2717, -20.6729, 2.9071], [6.8155, -11.4296, 0.9675], [-11.36, -9.9337, 6.8775], [-11.3593, -11.3907, 4.8874], [-11.359, -6.781, 10.6693], [-11.3597, -14.6108, 8.8357], [-6.7856, -6.7956, 6.7933], [-6.8295, -14.5506, 4.8675], [-6.8322, -6.8369, 10.7407], [-6.8319, -14.5543, 8.7646], [-4.505, -1.4488, 6.8506], [-4.5192, -9.2206, 4.8571], [-13.8556, -12.3798, 10.8816], [-4.5498, -9.2168, 8.78], [-4.5429, -12.1663, 6.8212], [-4.5174, -19.9007, 4.8792], [-4.5498, -12.1747, 10.7252], [-13.8536, -9.0119, 8.6244], [-2.2717, -6.8397, 2.9168], [-2.2719, -14.5615, 0.9559], [-2.2716, -6.8326, 6.8302], [-2.2718, -14.5628, 4.8575], [-11.3587, -17.5494, 10.7471], [-2.2718, -14.5377, 8.758], [-9.1118, -12.1709, 2.9454], [-0.04, -9.2478, 0.9494], [-9.1269, -12.1435, 6.8524], [-0.0243, -9.2209, 4.8567], [-8.8627, -12.3795, 10.8821], [0.0067, -9.2169, 8.7796], [-6.8013, -6.8409, 2.9347], [2.2419, -3.9004, 1.009], [-0.0268, -12.1859, 2.9222], [-0.0005, -19.9206, 0.9809], [-0.0004, -12.1664, 6.8208], [-9.1138, -9.2051, 4.8795], [-9.0806, -1.4793, 10.7251], [-8.8643, -9.0123, 8.6242], [2.2578, -6.8408, 2.9349], [2.3021, -14.5962, 1.009], [-6.845, -17.491, 6.7936], [-6.8015, -3.855, 4.8671], [-6.7989, -17.5324, 10.7402], [-6.7986, -3.859, 8.7643], [-4.5172, -12.1862, 2.9226], [4.5448, -9.2249, 0.981], [4.5678, -12.1706, 2.9456], [-4.5039, -9.2479, 0.9492], [-2.2717, -17.5242, 2.9443], [-2.2719, -3.8637, 0.9718], [-2.2718, -17.5253, 6.8465], [-2.2716, -3.8565, 4.8855], [-11.359, -10.6999, 9.7516]]}}}, {"form": 2, "energy, eV": {"r²SCAN": 0.82, "PBEsol": 0.97, "RPBE": 0.78}, "in r²SCAN": {"parts": ["Si vacancy", "Ca on Si's site"], "the parts' distances from each other, from an antisite's lattice site": [4.9]}}, {"form": 3, "energy, eV": {"r²SCAN": 0.94, "PBEsol": 1.0, "RPBE": 0.84}, "in r²SCAN": {"parts": ["Si vacancy", {"part": "Ca on Si's site", "moment": 0.37}], "the parts' distances from each other, from an antisite's lattice site": [5.16]}}, {"form": 4, "energy, eV": {"r²SCAN": 0.97, "PBEsol": 1.02, "RPBE": 0.85}, "in r²SCAN": {"parts": ["Si vacancy", {"part": "Ca on Si's site", "moment": 0.12}], "the parts' distances from each other, from an antisite's lattice site": [5.81]}}, {"form": 5, "energy, eV": {"r²SCAN": 0.98, "PBEsol": 1.12, "RPBE": 0.94}, "in r²SCAN": {"parts": ["Si vacancy", {"part": "Ca on Si's site", "moment": 0.34}], "the parts' distances from each other, from an antisite's lattice site": [5.99], "other atoms far off any site, with that distance": [["Ca", 0.69]]}}, {"form": 6, "energy, eV": {"r²SCAN": 1.03, "PBEsol": 1.16, "RPBE": 0.96}, "in r²SCAN": {"parts": ["Si vacancy", {"part": "Ca on Si's site", "moment": 0.13}], "the parts' distances from each other, from an antisite's lattice site": [4.54]}}, {"form": 7, "energy, eV": {"r²SCAN": 1.12, "PBEsol": 1.15, "RPBE": 0.98}, "in r²SCAN": {"parts": ["Si vacancy", {"part": "Ca on Si's site", "moment": 0.36}], "the parts' distances from each other, from an antisite's lattice site": [5.81]}}, {"form": 8, "energy, eV": {"r²SCAN": 2.15, "PBEsol": 2.11, "RPBE": 1.93}, "in r²SCAN": {"parts": ["Si vacancy", "Si vacancy", "Si on Ca's site", "Ca on Si's site", {"part": "Ca interstitial", "neighbours": {"Si": "1 at 2.74, 1 at 3.12, 1 at 3.20, 1 at 3.45, 1 at 3.58", "Ca": "1 at 2.99, 1 at 3.15, 1 at 3.53, 1 at 3.62"}}], "dumbbell": "Ca and Si share Ca's site, 2.74 Å apart along about ⟨1-12⟩.", "the parts' distances from each other, from an antisite's lattice site": [5.81, 3.13, 4.9, 1.82, 3.17, 2.44, 4.33, 3.09, 1.68, 4.09], "other atoms far off any site, with that distance": [["Si", 1.26], ["Ca", 1.14]]}}, {"form": 9, "energy, eV": {"r²SCAN": 2.69, "PBEsol": 2.56, "RPBE": 2.57}, "in r²SCAN": {"parts": ["Si vacancy", "Si vacancy", {"part": "Ca interstitial", "neighbours": {"Si": "2 at 2.71, 1 at 2.97, 1 at 3.09, 1 at 3.18", "Ca": "2 at 2.76, 1 at 2.90, 1 at 2.93"}}], "the parts' distances from each other": [5.81, 5.44, 7.0]}}, {"form": 10, "energy, eV": {"r²SCAN": 2.94, "PBEsol": 3.0, "RPBE": 2.85}, "in r²SCAN": {"parts": ["Si vacancy", "Si vacancy", {"part": "Ca interstitial", "neighbours": {"Si": "2 at 2.65, 1 at 3.01", "Ca": "1 at 2.72, 1 at 2.83, 2 at 2.90"}, "moment": 0.24}], "the parts' distances from each other": [5.81, 2.98, 3.36]}}], "hops, with energies likewise": [{"hop": 1, "from form": 5, "to form": 5, "moves": ["Ca goes 1.91 Å, from Ca's site to Si's site", "Ca goes 1.91 Å, from Si's site to Ca's site"], "saddle, eV": {"r²SCAN": 1.05, "PBEsol": 1.19, "RPBE": 1.05}}, {"hop": 2, "from form": 2, "to form": 2, "moves": ["Ca goes 2.87 Å along about ⟨010⟩, from Si's site to Ca's site"], "saddle, eV": {"r²SCAN": 1.4, "PBEsol": 1.47, "RPBE": 1.33}}, {"hop": 3, "from form": 2, "to form": 4, "moves": ["Si goes 2.7 Å, from Si's site to Si's site"], "saddle, eV": {"r²SCAN": 1.79, "PBEsol": 1.73, "RPBE": 1.59}, "r²SCAN Vineyard prefactor from form 1, THz": 41.0}, {"hop": 4, "from form": 3, "to form": 3, "moves": ["Ca goes 3.05 Å, from Si's site to Ca's site", "Ca goes 2.87 Å, from Ca's site to Si's site"], "saddle, eV": {"r²SCAN": 1.71, "PBEsol": 1.87, "RPBE": 1.62}}, {"hop": 5, "from form": 3, "to form": 6, "moves": ["Si goes 2.56 Å, from Si's site to Si's site"], "saddle, eV": {"r²SCAN": 1.76, "PBEsol": 1.72, "RPBE": 1.6}, "r²SCAN Vineyard prefactor from form 1, THz": 40.0}, {"hop": 6, "from form": 3, "to form": 5, "moves": ["Si goes 2.67 Å, from Si's site to Si's site"], "saddle, eV": {"r²SCAN": 1.81, "PBEsol": 1.71, "RPBE": 1.61}, "r²SCAN Vineyard prefactor from form 1, THz": 50.0}, {"hop": 7, "from form": 7, "to form": 9, "moves": ["Ca goes 2.81 Å along about ⟨2-10⟩, from Si's site to Ca's site", "Ca goes 2.32 Å, from Ca's site to off the sites"], "saddle, eV": {"r²SCAN": 2.87, "PBEsol": 2.83, "RPBE": 2.68}}, {"hop": 8, "from form": 3, "to form": 1, "moves": ["Si goes 4.42 Å along about ⟨100⟩, from Si's site to Si's site", "Ca goes 1.36 Å, from Si's site to off the sites"], "saddle, eV": {"r²SCAN": 2.75, "PBEsol": 2.9, "RPBE": 2.49}, "r²SCAN Vineyard prefactor from form 1, THz": 8.0}, {"hop": 9, "from form": 8, "to form": 7, "moves": ["Si goes 3.14 Å along about ⟨20-1⟩, from off the sites to Si's site", "Ca goes 1.67 Å, from off the sites to Ca's site", "Ca goes 1.58 Å, from off the sites to Si's site"], "saddle, eV": {"r²SCAN": 2.98, "PBEsol": 2.98, "RPBE": 2.69}}, {"hop": 10, "from form": 6, "to form": 1, "moves": ["Si goes 5.23 Å, from Si's site to Si's site", "Ca goes 1.39 Å, from Si's site to off the sites", "Ca swings aside and back"], "saddle, eV": {"r²SCAN": 2.95, "PBEsol": 2.89, "RPBE": 2.65}, "r²SCAN Vineyard prefactor from form 1, THz": 19.0}, {"hop": 11, "from form": 4, "to form": 9, "moves": ["Ca goes 5.07 Å, from Si's site to Ca's site", "Ca goes 2.49 Å, from Ca's site to off the sites"], "saddle, eV": {"r²SCAN": 3.1, "PBEsol": 3.13, "RPBE": 2.9}, "r²SCAN Vineyard prefactor from form 1, THz": 8.2, "note": "To within 0.15 Å, its saddle is also that of hop 12, and they share its rate in the diffusion."}, {"hop": 12, "from form": 9, "to form": 10, "moves": ["Ca goes 1.99 Å, from off the sites to Ca's site", "Ca goes 1.89 Å, from Ca's site to off the sites"], "saddle, eV": {"r²SCAN": 3.1, "PBEsol": 3.13, "RPBE": 2.9}, "r²SCAN Vineyard prefactor from form 1, THz": 8.2, "note": "To within 0.15 Å, its saddle is also that of hop 11, and they share its rate in the diffusion."}, {"hop": 13, "from form": 2, "to form": 6, "moves": ["Si goes 4.92 Å, from Si's site to Si's site"], "saddle, eV": {"r²SCAN": 2.94, "PBEsol": 3.37, "RPBE": 2.71}, "r²SCAN Vineyard prefactor from form 1, THz": 6.6}, {"hop": 14, "from form": 2, "to form": 10, "moves": ["Si goes 2.64 Å, from Si's site to Si's site", "Ca goes 2.27 Å, from Si's site to off the sites"], "saddle, eV": {"r²SCAN": 3.14, "PBEsol": 3.18, "RPBE": 3.02}, "r²SCAN Vineyard prefactor from form 1, THz": 36.0}, {"hop": 15, "from form": 8, "to form": 1, "moves": ["Si goes 3.89 Å along about ⟨1-21⟩, from off the sites to Si's site", "Ca goes 1.47 Å, from off the sites to Ca's site"], "saddle, eV": {"r²SCAN": 3.1, "PBEsol": 3.03, "RPBE": 2.81}}], "directions": {"along a": {"the hops in one period of r²SCAN's route, each in some orientation and sense": [8, 8, 4], "limiting hop": {"r²SCAN": 8, "PBEsol": 10, "RPBE": 8}, "migration barrier, eV": {"r²SCAN": 2.75, "PBEsol": 2.89, "RPBE": 2.49, "spread": "0.40 eV, or 15% of their mean size"}, "activation energy, with its formation, eV": {"r²SCAN": 6.47, "PBEsol": 6.76, "RPBE": 5.87, "spread": "0.89 eV, or 14% of their mean size"}, "r²SCAN migration volume": 26.1, "rates": {"r²SCAN unstable mode, i THz": 2.6, "r²SCAN Vineyard prefactor from form 1, in the fixed cell, THz": 8.0, "prefactor with thermal expansion, as used, THz": 830.0, "prefactor in a method with another limiting hop or lowest form, from r²SCAN's vibrations of those, with thermal expansion, as used, THz": {"PBEsol": 860.0}, "log10 of the passages over one such saddle each way, per second, over the number of defects in the lowest form": {"100 °C": {"r²SCAN": -22.3, "PBEsol": -24.1, "RPBE": -18.8, "spread": 5.3}, "300 °C": {"r²SCAN": -9.3, "PBEsol": -10.5, "RPBE": -7.0, "spread": 3.5}, "400 °C": {"r²SCAN": -5.7, "PBEsol": -6.7, "RPBE": -3.8, "spread": 2.9}}}, "log10 of the defect's own diffusion coefficient at 300 °C, in cm²/s": {"r²SCAN": -24.0, "PBEsol": -24.9, "RPBE": -21.7}, "limiting saddle, in r²SCAN": {"moving atoms": [{"element": "Si", "off the straight line": 0.92}, {"element": "Ca", "off the straight line": 0.23, "neighbours": {"Si": "1 at 2.83, 2 at 3.06", "Ca": "1 at 3.11, 1 at 3.30, 2 at 3.37"}, "moment": 0.11}], "structure": {"elements, in order": "Si46Ca49", "positions": [[-8.9212, -12.3944, 8.9527], [-6.6987, -9.8344, 6.5494], [-6.7662, -11.3524, 4.7139], [-6.7837, -9.8868, 10.9394], [-4.508, -4.5663, 6.8441], [-4.517, -6.0264, 4.8726], [-4.5447, -4.6309, 10.7386], [-4.5298, -6.0604, 8.7779], [-4.5837, -15.2082, 6.8145], [-4.5598, -16.7239, 4.8967], [-4.5568, -15.2615, 10.7254], [-4.5687, -16.683, 8.7476], [-2.2629, -9.9659, 2.9327], [-2.298, -11.4366, 1.0073], [-2.2986, -9.9272, 6.8507], [-2.3003, -11.3782, 4.914], [-2.3038, -9.9403, 10.7166], [-2.4008, -11.4068, 8.7784], [-0.0168, -4.5977, 2.9302], [-0.0223, -6.0473, 0.9633], [-9.0961, -15.3304, 6.7626], [-0.0165, -6.1322, 4.8311], [-9.0752, -15.4523, 10.8269], [-9.0943, -16.7972, 8.7756], [-6.7878, -9.9353, 2.8144], [-6.8806, -11.4058, 0.9226], [0.0029, -15.2863, 2.898], [0.006, -16.8992, 1.0621], [-9.0839, -4.5611, 6.829], [0.0003, -16.7051, 4.882], [-9.098, -4.5991, 10.7013], [-9.0631, -6.0683, 8.7496], [2.285, -9.9224, 3.0562], [2.3783, -11.3285, 1.1523], [2.2171, -9.9463, 6.8453], [2.2745, -11.4142, 4.9472], [-15.8971, -9.9451, 10.6978], [-6.8328, -0.7123, 8.7742], [-4.5589, -15.2822, 2.929], [-4.559, -16.7656, 1.0039], [-4.513, -4.5904, 2.9252], [-4.5185, -6.0731, 0.9683], [-2.2782, -20.6327, 2.8857], [6.7851, -11.399, 0.9519], [-11.3826, -9.8974, 6.8171], [-11.3992, -11.3411, 4.838], [-11.3517, -6.7745, 10.6592], [-11.2082, -14.5098, 8.8253], [-6.7899, -6.7876, 6.7654], [-6.8271, -14.5559, 4.8303], [-6.837, -6.8449, 10.7641], [-6.9439, -14.5593, 8.7949], [-4.5128, -1.4213, 6.8523], [-4.496, -9.1438, 4.7919], [-13.8568, -12.3217, 10.8498], [-4.6469, -9.2015, 8.7744], [-4.6238, -12.0944, 6.7581], [-4.5264, -19.8515, 4.9042], [-4.6291, -12.1138, 10.7969], [-13.7956, -9.047, 8.6443], [-2.2658, -6.8233, 2.901], [-2.3063, -14.5927, 1.003], [-2.2775, -6.7953, 6.8357], [-2.2874, -14.5361, 4.874], [-11.3754, -17.5193, 10.7411], [-2.3027, -14.5165, 8.757], [-9.1132, -12.1291, 2.8507], [0.0136, -9.2042, 1.0096], [-9.0603, -12.1876, 6.345], [-0.0329, -9.1926, 4.904], [-8.9048, -12.5523, 11.5415], [-0.0316, -9.1885, 8.7831], [-6.7956, -6.838, 2.9654], [2.2388, -3.8832, 0.9861], [-0.0162, -12.1324, 3.0746], [-0.0172, -19.9057, 0.945], [-0.0443, -12.1506, 6.8575], [-9.0863, -9.1347, 4.8243], [-9.1257, -1.4684, 10.697], [-8.6132, -9.3785, 8.6228], [2.2583, -6.8252, 2.9115], [2.3442, -14.6519, 1.0511], [-6.8478, -17.4716, 6.8001], [-6.7979, -3.8406, 4.8827], [-6.8007, -17.5246, 10.7418], [-6.8033, -3.8518, 8.7631], [-4.5197, -12.1626, 2.8966], [4.549, -9.1536, 1.0314], [4.5632, -12.1486, 2.973], [-4.4808, -9.2238, 0.9034], [-2.2837, -17.5056, 2.9685], [-2.2789, -3.8427, 0.9588], [-2.2525, -17.5324, 6.8568], [-2.2676, -3.852, 4.8636], [-11.1466, -10.8179, 9.7209]]}}}, "along b": {"the hops in one period of r²SCAN's route, each in some orientation and sense": [13, 10, 10, 13, 2], "limiting hop": {"PBEsol": 11, "RPBE": 13}, "migration barrier, eV": {"PBEsol": 3.13, "RPBE": 2.71}, "activation energy, with its formation, eV": {"PBEsol": 7.0, "RPBE": 6.09}, "r²SCAN migration volume": 34.7, "rates": {"r²SCAN unstable mode, i THz": 2.6, "r²SCAN Vineyard prefactor from form 1, in the fixed cell, THz": 6.6, "prefactor with thermal expansion, as used, THz": 3200.0, "prefactor in a method with another limiting hop or lowest form, from r²SCAN's vibrations of those, with thermal expansion, as used, THz": {"PBEsol": 510.0}, "log10 of the passages over one such saddle each way, per second, over the number of defects in the lowest form": {"100 °C": {"PBEsol": -27.6, "RPBE": -21.1}, "300 °C": {"PBEsol": -12.8, "RPBE": -8.3}, "400 °C": {"PBEsol": -8.7, "RPBE": -4.8}}}, "log10 of the defect's own diffusion coefficient at 300 °C, in cm²/s": {"PBEsol": -27.7, "RPBE": -22.9}, "limiting saddle, in r²SCAN": {"moving atoms": [{"element": "Si", "off the straight line": 0.98, "neighbours": {"Ca": "1 at 2.61, 1 at 2.68, 1 at 2.72, 1 at 2.85, 1 at 3.24, 1 at 3.30"}, "Bader charge": -2.19, "Bader volume": 46.6}], "structure": {"elements, in order": "Si46Ca49", "positions": [[-11.3601, -11.4473, 8.6726], [-6.7845, -10.0479, 6.7193], [-6.8341, -11.4494, 4.8053], [-8.505, -8.6405, 10.937], [-6.7619, -11.5338, 8.6081], [-4.5039, -4.6095, 6.7906], [-4.5037, -6.1046, 4.8674], [-4.5094, -4.5564, 10.7127], [-4.5272, -6.0422, 8.7597], [-4.5294, -15.3549, 6.81], [-4.5497, -16.811, 4.8588], [-4.4576, -16.8062, 8.7955], [-2.3882, -10.0143, 3.0744], [-2.3042, -11.5471, 1.1965], [-2.3326, -9.9365, 6.8969], [-2.2899, -11.4304, 5.0054], [-2.4289, -9.9196, 10.749], [-2.3286, -11.3753, 8.8129], [-0.0024, -4.7081, 2.9291], [-4.4617, -4.6304, -0.9733], [-9.0769, -15.3833, 6.8599], [0.0093, -6.1089, 4.9065], [-9.048, -15.2907, 10.7413], [-9.0664, -16.7772, 8.8287], [-6.875, -9.9786, 2.9056], [-6.849, -11.4272, 0.9699], [0.0021, -15.3968, 2.8955], [0.0179, -16.8063, 0.9362], [-9.0707, -4.4864, 6.6356], [0.0109, -16.7909, 4.8443], [-9.019, -4.3143, 10.4793], [-9.034, -5.868, 8.5827], [2.355, -10.073, 3.1219], [2.3029, -11.62, 1.271], [2.2611, -9.9371, 6.8834], [2.2888, -11.4589, 5.0256], [-15.8282, -9.9486, 10.7528], [-6.8159, -0.6792, 8.8063], [-4.5651, -15.3206, 2.9285], [-4.6057, -16.7497, 0.9565], [-4.4915, -4.6511, 2.9177], [-4.3954, -6.1273, 0.9564], [-2.3176, -20.6483, 2.8806], [6.7688, -11.4042, 0.9627], [-11.3669, -9.969, 6.7601], [-11.3511, -11.4031, 4.8149], [-10.9104, -6.4699, 10.7966], [-11.3059, -14.5272, 8.784], [-6.7951, -6.7625, 6.7735], [-6.8558, -14.5938, 4.8796], [-6.8804, -6.4716, 10.6546], [-6.792, -14.5663, 8.7604], [-4.4894, -1.4917, 6.8383], [-4.5759, -9.2238, 4.9062], [-13.5969, -12.1687, 10.749], [-4.7064, -9.2237, 8.7708], [-4.5581, -12.2248, 6.8169], [-4.529, -19.9115, 4.8988], [-4.6592, -12.1858, 10.7483], [-13.6921, -9.181, 8.6517], [-2.2332, -6.8639, 2.9692], [-2.2464, -14.5574, 0.9845], [-2.2687, -6.8253, 6.854], [-2.2964, -14.5715, 4.8247], [-11.3981, -17.5097, 10.7339], [-2.2547, -14.4832, 8.7054], [-9.1143, -12.199, 2.9036], [0.0362, -9.5339, 1.6285], [-9.0824, -12.2138, 6.8068], [-0.0159, -9.2475, 5.0252], [-8.8233, -11.9202, 10.7558], [-0.022, -9.192, 8.8288], [-6.7859, -6.8229, 2.9116], [2.1857, -3.8223, 0.9755], [-0.001, -12.3451, 3.0971], [-0.0267, -19.9075, 0.9525], [-0.0181, -12.157, 6.9202], [-9.1035, -9.2307, 4.8021], [-9.12, -1.4032, 10.6925], [-8.9785, -9.11, 8.3388], [2.2271, -6.8425, 2.9098], [2.3058, -14.5846, 1.01], [-6.8021, -17.5174, 6.8381], [-6.771, -3.8566, 4.7909], [-6.7339, -17.5339, 10.7381], [-6.776, -3.7504, 8.6719], [-4.5702, -12.2268, 2.9563], [4.3005, -9.2373, 0.9759], [4.5796, -12.2317, 2.9778], [-4.6534, -9.2, 1.1679], [-2.3056, -17.532, 2.8844], [-2.1842, -3.7993, 0.9854], [-2.2302, -17.4961, 6.8073], [-2.2116, -3.8901, 4.8662], [-11.1839, -9.6022, 10.839]]}}}, "along c": {"the hops in one period of r²SCAN's route, each in some orientation and sense": [5, 5, 4, 5, 5, 4], "limiting hop": {"r²SCAN": 5, "PBEsol": 5, "RPBE": 3}, "migration barrier, eV": {"r²SCAN": 1.76, "PBEsol": 1.72, "RPBE": 1.59, "spread": "0.17 eV, or 10% of their mean size"}, "form 1 isn't on this route, whose barrier from its own lowest form is, in eV": {"r²SCAN": 0.81, "PBEsol": 0.87, "RPBE": 0.78}, "activation energy, with its formation, eV": {"r²SCAN": 5.47, "PBEsol": 5.58, "RPBE": 4.96, "spread": "0.62 eV, or 12% of their mean size"}, "r²SCAN migration volume": 6.6, "rates": {"r²SCAN unstable mode, i THz": 4.9, "r²SCAN Vineyard prefactor from form 1, in the fixed cell, THz": 40.0, "prefactor with thermal expansion, as used, THz": 130.0, "prefactor in a method with another limiting hop or lowest form, from r²SCAN's vibrations of those, with thermal expansion, as used, THz": {"RPBE": 130.0}, "log10 of the passages over one such saddle each way, per second, over the number of defects in the lowest form": {"100 °C": {"r²SCAN": -9.6, "PBEsol": -9.1, "RPBE": -7.3, "spread": 2.3}, "300 °C": {"r²SCAN": -1.3, "PBEsol": -1.0, "RPBE": 0.2, "spread": 1.5}, "400 °C": {"r²SCAN": 1.0, "PBEsol": 1.3, "RPBE": 2.3, "spread": 1.3}}}, "log10 of the defect's own diffusion coefficient at 300 °C, in cm²/s": {"r²SCAN": -16.5, "PBEsol": -15.9, "RPBE": -14.9}, "limiting saddle, in r²SCAN": {"moving atoms": [{"element": "Si", "off the straight line": 0.03, "neighbours": {"Ca": "4 at 2.97", "Si": "1 at 3.01, 1 at 3.05"}, "Bader charge": -1.71, "Bader volume": 45.0}], "structure": {"elements, in order": "Si46Ca49", "positions": [[-11.3785, -11.5859, 8.619], [-6.79, -9.9461, 6.8174], [-6.8195, -11.4264, 4.884], [-6.8296, -10.7128, 9.7258], [-4.5342, -4.6405, 6.8096], [-4.5239, -6.0951, 4.8543], [-4.5531, -4.658, 10.7283], [-4.5456, -6.1002, 8.7708], [-4.5637, -15.2325, 6.8277], [-4.5525, -16.7694, 4.9086], [-4.5583, -15.2733, 10.7332], [-4.554, -16.7293, 8.7609], [-2.2583, -9.9656, 2.9337], [-2.2938, -11.5639, 1.1243], [-2.2392, -9.9514, 6.8459], [-2.2773, -11.3987, 4.9148], [-2.2505, -9.9479, 10.7278], [-2.2757, -11.4164, 8.7864], [0.0257, -4.5827, 2.9372], [0.0291, -6.0764, 0.9838], [-9.0659, -15.2968, 6.8438], [0.017, -6.0674, 4.8724], [-9.0814, -15.3346, 10.7354], [-9.0682, -16.784, 8.7817], [-6.8399, -10.0054, 2.9323], [-6.8319, -11.4455, 0.9654], [-0.0062, -15.3426, 2.9296], [0.0045, -16.8046, 0.9785], [-9.0817, -4.5566, 6.7915], [-0.0085, -16.7794, 4.8933], [-9.0422, -4.5761, 10.7264], [-9.0749, -6.0206, 8.7393], [2.3085, -10.0008, 2.9513], [2.2844, -11.4673, 0.9805], [2.2455, -9.9811, 6.8174], [2.2687, -11.4269, 4.8919], [-15.7993, -9.9823, 10.7234], [-6.834, -0.7468, 8.7736], [-4.5567, -15.3589, 2.9179], [-4.5662, -16.8446, 0.955], [-4.5286, -4.593, 2.942], [-4.5341, -6.0631, 0.9924], [-2.2654, -20.6459, 2.8995], [6.8366, -11.4129, 0.9755], [-11.3757, -9.9657, 6.8156], [-11.3575, -11.3969, 4.8295], [-11.3308, -6.4894, 10.717], [-11.3552, -14.5912, 8.7546], [-6.8013, -6.8191, 6.7907], [-6.8132, -14.5452, 4.8737], [-6.8647, -6.8701, 10.6642], [-6.8225, -14.5306, 8.8294], [-4.5354, -1.5047, 6.7963], [-4.5541, -9.2218, 4.8951], [-13.6443, -12.2539, 10.725], [-4.4857, -9.1836, 8.7245], [-4.579, -12.1121, 6.8635], [-4.5419, -19.916, 4.8643], [-4.4885, -12.1926, 10.7889], [-13.7647, -9.1547, 8.5949], [-2.2462, -6.8452, 2.8899], [-2.2869, -14.6101, 1.0051], [-2.2492, -6.8192, 6.813], [-2.2831, -14.5508, 4.8575], [-11.3567, -17.5407, 10.7286], [-2.2754, -14.4958, 8.7371], [-9.082, -12.1725, 2.9297], [0.1761, -9.2257, 1.0844], [-9.0757, -12.1371, 6.8318], [0.0056, -9.2185, 4.8751], [-9.1416, -12.2535, 10.7977], [0.0291, -9.2137, 8.7882], [-6.8199, -6.8135, 2.9457], [2.2907, -3.8759, 0.9763], [0.0083, -12.2002, 2.9364], [0.0314, -19.9164, 0.9643], [-0.0076, -12.1667, 6.8291], [-9.0716, -9.2176, 4.8763], [-9.0768, -1.4799, 10.7253], [-9.0236, -9.1048, 8.5543], [2.2781, -6.8329, 2.9483], [2.2679, -14.55, 0.9991], [-6.8218, -17.4955, 6.822], [-6.8086, -3.8694, 4.8621], [-6.7682, -17.5398, 10.7368], [-6.7942, -3.8616, 8.7537], [-4.5429, -12.2029, 2.9576], [4.5044, -9.2802, 0.9434], [4.5343, -12.1807, 2.9115], [-4.6701, -9.1718, 1.1535], [-2.281, -17.5348, 2.9348], [-2.2485, -3.8278, 1.0203], [-2.2871, -17.5155, 6.8585], [-2.2542, -3.8554, 4.8891], [-11.4078, -9.7253, 10.7079]]}}}}, "for reference, copper's vacancy, calculated alike": {"migration barrier, eV": {"r²SCAN": 0.81, "PBEsol": 0.82, "RPBE": 0.69}, "activation energy, with its formation, eV": {"r²SCAN": 1.96, "PBEsol": 2.07, "RPBE": 1.68}}, "doubts": ["Some of these results are doubtful; see the notes after them."], "notes_on_the_results": {"doubts": ["The potential's search left paths untried or unsettled that might be lower along a and along b.", "The search found other magnetic states, lower by up to 0.21 eV in r²SCAN and 0.06 eV in RPBE. Their energies are used, but their structures weren't relaxed again. r²SCAN tends to overstate metals' magnetism.", "Among the single defects, which set the chemical potentials: The search found other magnetic states, lower by up to 0.09 eV in r²SCAN. Their energies are used, but their structures weren't relaxed again. r²SCAN tends to overstate metals' magnetism."]}, "run_times": ["r²SCAN relaxation of the crystal, and its stresses in each functional, in our DFT code (4 atoms): 93 s on 16 vCPUs (AMD EPYC).", "r²SCAN relaxation in our DFT code (96 atoms): 14 s on 16 vCPUs (Intel Xeon).", "r²SCAN single point, with a search for lower electronic states, in our DFT code (96 atoms): 173 s on 16 vCPUs (AMD EPYC).", "PBEsol single point, with a search for lower electronic states, in our DFT code (96 atoms): 114 s on 16 vCPUs (AMD EPYC).", "RPBE single point, with a search for lower electronic states, in our DFT code (96 atoms): 136 s on 16 vCPUs (AMD EPYC).", "r²SCAN vibrations in our DFT code, 6 runs (95 to 96 atoms): 13 to 437 s each on one H200.", "search for forms and paths on a learned potential (95 atoms): 4,629 s on 16 vCPUs (Intel Xeon).", "r²SCAN single points on proposed structures in our DFT code, 7 runs (95 atoms): 141 to 245 s each on 16 vCPUs (AMD EPYC).", "r²SCAN relaxation in our DFT code, 13 runs (95 atoms): 8 to 17 s each on one H200.", "r²SCAN climbing-image elastic band in our DFT code, 19 runs (95 atoms): 16 to 36 s each on one H200.", "r²SCAN single point, with a search for lower electronic states, in our DFT code, 25 runs (95 atoms): 24 to 45 s each on one H200.", "PBEsol single point, with a search for lower electronic states, in our DFT code, 25 runs (95 atoms): 11 to 25 s each on one H200.", "RPBE single point, with a search for lower electronic states, in our DFT code, 25 runs (95 atoms): 12 to 38 s each on one H200."]}